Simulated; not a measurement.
{"formula": "Ba3Be2O5", "space_group": "P2_1/c", "property": "relaxed structure and formation energy", "method": {"name": "r²SCAN", "program": "dft", "known_error": "On oxides and halides in our tests, it missed measured formation enthalpies by 0.07 eV per atom and volumes by 1% on average. Its competing phases and elements may have used any of our builds. Put on one zero, their energies agreed within 0.13 meV per atom in nine of ten, but about one magnetic run in fifty ended in another state."}, "notes": ["A learned potential took the relaxation's first steps, and DFT finished it. No distortion of lower symmetry was looked for, except any that an order of spins or orbitals brings, so the crystal may be unstable against one.", "The hull is built from a list of measured and predicted phases of these elements, in the same method. Most of those were relaxed by a learned potential and then loosely by DFT, which in a few left the potential's cell as it was.", "A label such as Ba1 counts that element's sites, in the structure's order.", "The formation energy is relative to bcc Ba, hcp Be and O₂ molecules.", "Our list of phases has no other structure of this formula, so none was compared.", "The gap in r²SCAN is typically 20 to 30% too narrow, by our tests."], "structure": {"cell": {"a": 3.981, "b": 10.152, "c": 8.36, "beta": 101.15}, "sites": [["Ba", "2a", 0, 0, 0], ["Ba", "4e", 0.4845, 0.1806, 0.6354], ["Be", "4e", 0.1481, 0.6016, 0.1356], ["O", "2c", 0, 0, 0.5], ["O", "4e", 0.0756, 0.7488, 0.0921], ["O", "4e", 0.4064, 0.5561, 0.2876]], "relaxed_in": "r²SCAN", "before_relaxation": {"source": "a guess, made by putting other elements into another crystal's structure, and relaxing or resizing it with learned potentials", "space_group": "P2_1/c", "cell": {"a": 3.993, "b": 10.109, "c": 8.292, "beta": 100.42}, "sites": [["Ba", "2a", 0, 0, 0], ["Ba", "4e", 0.4778, 0.1811, 0.637], ["Be", "4e", 0.1473, 0.6019, 0.1354], ["O", "2c", 0, 0, 0.5], ["O", "4e", 0.0719, 0.7493, 0.094], ["O", "4e", 0.4081, 0.5564, 0.2858]]}}, "values": {"formation_energy_eV_per_atom": -2.883, "energy_above_hull_meV_per_atom": 10, "cohesive_energy_eV_per_atom": 5.67, "band_gap_eV": 4.13, "gap_is_direct": false, "least_direct_gap_eV": 4.17, "density_g_per_cm3": 5.11, "volume_Å3_per_atom": 16.57, "magnetic_order": "none", "dimensions_of_bonding": 3, "is_polar": false, "nearest_neighbours_Å": {"Be–O": 1.54, "Ba–O": 2.66}, "neighbours": {"Ba1": "6 O (2 at 2.66, 2 at 2.68 and 2 at 2.73 Å) [BaO₆ octahedron, angles 85 to 95°]", "Ba2": "8 O (7 at 2.69 to 3.12 and 1 at 3.56 Å) and 4 Be at 3.03 to 3.16 Å [1 more O at 3.86 Å]", "Be": "3 O (1 at 1.54, 1 at 1.55 and 1 at 1.56 Å) [BeO₃ trigonal plane]", "O1": "2 Be at 1.56 Å (180° apart) and 4 Ba (2 at 2.74 and 2 at 3.12 Å)", "O2": "1 Be at 1.55 Å and 5 Ba (4 at 2.66 to 2.91 and 1 at 3.56 Å)", "O3": "1 Be at 1.54 Å and 4 Ba (1 at 2.68, 1 at 2.73 and 2 at 2.76 Å)"}, "shortest_distances_of_other_pairs_Å": {"Be–Be": 3.12, "Ba–Ba": 3.8}, "lowest_mixture_of_other_formulas": [{"formula": "BaBeO2", "space_group": "Cmce", "share_of_atoms": 0.6, "formation_energy_eV_per_atom": -2.917, "structure_is_from": "our own calculations"}, {"formula": "Ba3BeO4", "space_group": "R-3c", "share_of_atoms": 0.4, "formation_energy_eV_per_atom": -2.856, "structure_is_from": "our own calculations"}], "energy_above_that_mixture_meV_per_atom": 10}, "notes_on_the_results": {"notes": ["Through its 6 O, Ba1 shares edges with 10 Ba, and corners with 6 Be. Through its 8 O, Ba2 shares faces with 2 Ba, edges with 7 Ba and 4 Be, and corners with 8 Ba and 2 Be. Through its 3 O, Be shares edges with 4 Ba, and corners with 5 Ba and 1 Be (Be–O–Be 180°).", "The relaxed crystal is itself among the listed phases, one built by analogy with a form of Sr₃Be₂O₅.", "No moments survive from a start with parallel spins.", "The band gap is indirect, from the zone-boundary point k = (0.5, 0, 0) to Γ. The least direct gap lies at Γ. Here k is in the reciprocal axes of the conventional cell."]}, "run_times": {"relaxation_and_ground_state": ["The learned potential PET-MAD, first guess at the structure, which DFT may not use (20 atoms): 11 s on 4 vCPUs (AMD EPYC).", "r²SCAN single point (20 atoms, 36 k-points, spin-polarised): 21 s on 4 vCPUs (Intel Xeon).", "r²SCAN single point (20 atoms, 120 k-points): 10 s on 16 vCPUs (AMD EPYC).", "r²SCAN relaxation (20 atoms, 36 k-points, 6 steps): 9 s on 16 vCPUs (AMD EPYC).", "r²SCAN single point with band energies, 2 runs (20 atoms, 36 k-points): 6 s (bands at 21 k-points) and 15 s (bands at 83 k-points) on 16 vCPUs (AMD EPYC).", "Together these used 13 vCPU-minutes."]}}